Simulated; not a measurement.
{"material": "Fm-3m Au(100) on I-4 ZnAl₂Te₄(100)", "family": "metals on semiconductors and insulators", "design": {"substrate": "ZnAl2Te4", "film": "Au", "fit": 1}, "method": "One abrupt interface between two stoichiometric slabs in vacuum, at 0 K, with the film strained to the substrate. Indices are on the axes of each space group's standard setting. Each crystal was relaxed beforehand in r²SCAN+rVV10 in VASP. The learned potential PET-MAD ranked its faces and endings, and with D3 chose the arrangement, and but for magnetic metals and some other magnets set the film's thinning and inner displacements and each slab's far face, which DFT holds as they are. r²SCAN+rVV10 in our DFT code (PAW, 480 eV, dipole correction) relaxed up to 6 Å on each side of the interface, and the same atoms of each slab alone, for up to three pairs of endings. The values are those of the pair with the highest work of separation less the cost of its two cuts, which is the potential's less what the bare slabs gain in DFT. Band edges are those of the unstrained bulk crystals in HSE06, plus any spin–orbit shift from r²SCAN in VASP, lined up by the atoms' potentials in each slab's middle, and followed to the interface along any field there.", "check_against_measurements": {"summary": "The barriers were compared with published measurements on 249 pairs, whatever face was measured and with a pair's two barriers related by its measured gap, and were 0.45 eV off for electrons and 0.53 for holes (root mean square), with the largest misses on wide gaps. Their differences between two substrates under one metal beat predicting none, though for electrons only narrowly without the gaps of over 5 eV, but those between two metals on one substrate didn't: they were 0.44 eV off against 0.38, though 70% of those measured at 0.2 eV or more had the right sign. The works were compared with those of 62 pairs, mostly from liquid drops on ceramics or glass and then raised by 28% (the median by which the solid metals' calculated surface energies exceed their liquids' measured surface tensions), and were 0.76 J/m² too high on average, most of all on nitrides, SiC and diamond, and their differences were worse than predicting none (1.04 against 0.54 J/m²). The dipole is unchecked. Where two metals' barriers were calculated to differ by 0.65 eV or more, the measured difference was typically a third of that, so a ranking of metals is the calculation's, and may not hold in real contacts. The 25 electron barriers that were calculated at 0.6 eV or less, with 1.5 eV or more for holes, were 0.5 eV too low on average. About a fifth of the library was added after this comparison: most of its magnets, ordered alloys and semimetals, every crystal of over 24 atoms, and those with Pr, Nd or a noble gas. Eleven electron barriers with those metals, seven of them Cr's, were then 0.77 eV off, or 0.43 without Cr on BN, which was 2.2 eV too low. Three more were stopped unfinished.", "properties": {"electron barrier": {"bar": "missed, with an error in a change of substrate of 0.63 eV, against a bar of 0.40 and 1.31 for predicting no change", "least_change_taken_as_resolved": "0.65 eV"}, "hole barrier": {"bar": "missed, with an error in a change of substrate of 0.80 eV, against a bar of 0.40 and 1.71 for predicting no change", "least_change_taken_as_resolved": "0.8 eV"}}, "failed": {"a barrier's change between two metals on one substrate": "an error of 0.44 eV, against a bar of 0.40 and 0.38 for predicting no change", "work of separation": "an error in a change of 1.04 J/m², against a bar of 0.45 and 0.54 for predicting no change"}}, "warnings": ["Nothing tests how far the two crystals would react in time, or whether this interface could be grown. Other faces, endings or oxygen contents can give very different values."], "caution": "Some of these results are doubtful; see the notes after them.", "substrate": {"formula": "ZnAl2Te4", "space_group": "I-4", "lattice_lengths_A": [6.006, 6.006, 11.836], "face": "(100)", "cells_in_the_ending": 1, "outer_planes_before_relaxing": "Te₂, ZnAl₂ at 1.6 Å (the cut goes through a plane of Te₄, and leaves it partly filled, with Te₂)", "on_the_relaxed_bare_face": "each element's outermost atom lies at a depth of 0.0 Å for Te, 1.5 Å for Al and 2.0 Å for Zn", "hse06_gap_eV": 2.2, "r2scan_rvv10_gap_without_spin_orbit_coupling_eV": 2.06, "spin_orbit_coupling_included": true, "bare_ionisation_energy_eV": 6.1, "bare_electron_affinity_eV": 3.9}, "film": {"formula": "Au", "space_group": "Fm-3m", "lattice_lengths_A": [4.112, 4.112, 4.112], "face": "(100)", "cells_in_the_ending": 1, "outer_planes_before_relaxing": "Au, Au at 2.1 Å", "note": "The lattice lengths are the unstrained crystal's, and the bare levels the strained film's.", "bare_work_function_eV": 5.07}, "fit": "8 cells of Au(100) on 1 of ZnAl₂Te₄(100), with [011] along [010], in 71.1 Å² and 90 atoms; the film is strained by +3.3% and +1.8% in the plane and −4.7% along its normal", "values": {"electron_barrier_eV": 1.2, "hole_barrier_eV": 0.99, "work_of_separation_J_per_m2": 0.97, "shortest_distance_across_A": 2.39, "interface_dipole_eV": -0.04}, "standard_errors": {}, "definitions": {"electron_barrier_eV": "The substrate's conduction edge less the Fermi level.", "hole_barrier_eV": "The Fermi level less the substrate's valence edge.", "work_of_separation_J_per_m2": "The energy to part the interface into two relaxed slabs, with the film still strained.", "shortest_distance_across_A": "The shortest distance between an atom of the substrate and one of the film.", "interface_dipole_eV": "How far joining raises the film's levels against the substrate's, from where a common vacuum level puts them."}, "search": ["the learned potential PET-MAD, with D3's dispersion, relaxed 32 placings, and has a work of separation of 0.94 J/m² for this one", "ZnAl₂Te₄ ends, before relaxing and in one cell of its face, in Te₂, ZnAl₂ at 1.6 Å (the cut goes through a plane of Te₄, and leaves it partly filled, with Te₂)"], "other_endings": [], "bonding": "shortest distance across 2.39 Å (Au–Al, the film's atom first); contacts within 1.17 times their covalent radii and 0.7 Å of both atoms' shortest: Au–Al 1.4 per nm² at 2.39 Å, Au–Zn 2.8 per nm² at 2.50–2.68 Å, Au–Te 11.3 per nm² at 2.69–3.15 Å", "structure": {"cell_A": [[6.006, 0.0, 0.0], [0.0, 11.836, 0.0], [0.0, 0.0, 43.2]], "symbols": "Te Te Zn Al Al Te Te Te Te Zn Al Al Te Te Te Te Zn Al Al Te Te Te Te Zn Al Al Te Te Te Te Zn Al Al Te Te Te Te Zn Al Al Te Te Au Au Au Au Au Au Au Au Au Au Au Au Au Au Au Au Au Au Au Au Au Au Au Au Au Au Au Au Au Au Au Au Au Au Au Au Au Au Au Au Au Au Au Au Au Au Au Au", "substrate_atoms": 42, "positions_from_the_learned_potential_A": [[4.56, 7.34, 6.91], [1.44, 10.41, 7.0], [3.4, 6.43, 8.94], [2.59, 11.36, 9.01], [5.97, 8.82, 8.42], [1.43, 1.6, 10.02], [4.59, 4.35, 10.05], [4.51, 10.21, 10.24], [1.48, 7.56, 10.25], [6.0, 0.03, 11.66], [0.01, 5.9, 11.65], [3.02, 2.97, 11.65], [4.44, 7.49, 13.06], [1.59, 10.27, 13.08], [1.41, 4.35, 13.22], [4.57, 1.57, 13.24], [3.0, 5.92, 14.65], [3.0, 0.0, 14.65], [0.0, 8.88, 14.65], [1.43, 1.57, 16.06], [4.59, 4.35, 16.08], [4.42, 10.27, 16.22], [1.57, 7.49, 16.24], [0.0, 0.0, 17.65], [0.0, 5.92, 17.65], [3.0, 2.96, 17.65], [4.44, 7.49, 19.07], [1.59, 10.27, 19.09], [1.41, 4.35, 19.22], [4.57, 1.57, 19.24], [2.98, 5.96, 20.64], [3.04, 11.79, 20.63], [5.99, 8.9, 20.64], [1.36, 1.45, 21.97], [4.61, 4.52, 22.14], [4.41, 10.2, 22.24], [1.51, 7.54, 22.31], [0.45, 11.43, 23.64], [5.78, 6.21, 23.83], [2.94, 2.94, 23.41], [1.39, 4.36, 24.95], [4.35, 1.13, 24.7], [1.61, 6.8, 36.29], [0.11, 8.28, 34.35], [1.61, 6.8, 32.37], [0.09, 8.3, 30.37], [1.48, 6.79, 28.36], [1.23, 9.27, 24.65], [1.61, 3.84, 36.29], [0.11, 5.32, 34.35], [1.61, 3.84, 32.37], [0.12, 5.35, 30.42], [1.56, 3.89, 28.48], [5.5, 7.42, 25.88], [1.61, 0.88, 36.29], [0.11, 2.36, 34.35], [1.61, 0.88, 32.37], [0.1, 2.34, 30.4], [1.6, 0.82, 28.42], [0.12, 2.4, 26.5], [1.61, 9.76, 36.29], [0.11, 11.24, 34.35], [1.61, 9.76, 32.37], [0.11, 11.2, 30.38], [1.58, 9.74, 28.39], [0.18, 11.12, 26.34], [4.61, 6.8, 36.29], [3.11, 8.28, 34.35], [4.61, 6.8, 32.37], [3.1, 8.31, 30.38], [4.62, 6.82, 28.45], [2.95, 8.24, 26.49], [4.61, 3.84, 36.29], [3.11, 5.32, 34.35], [4.61, 3.84, 32.37], [3.09, 5.34, 30.41], [4.67, 3.95, 28.49], [3.3, 5.48, 26.47], [4.61, 0.88, 36.29], [3.11, 2.36, 34.35], [4.61, 0.88, 32.37], [3.13, 2.32, 30.37], [4.67, 0.76, 28.38], [3.12, 2.48, 26.75], [4.61, 9.76, 36.29], [3.11, 11.24, 34.35], [4.61, 9.76, 32.37], [3.13, 11.23, 30.37], [4.65, 9.69, 28.28], [3.04, 11.05, 26.26]], "relaxed_positions_A": [[4.56, 7.34, 6.91], [1.44, 10.41, 7.0], [3.4, 6.43, 8.94], [2.59, 11.36, 9.01], [5.97, 8.82, 8.42], [1.43, 1.6, 10.02], [4.59, 4.35, 10.05], [4.51, 10.21, 10.24], [1.48, 7.56, 10.25], [6.0, 0.03, 11.66], [0.01, 5.9, 11.65], [3.02, 2.97, 11.65], [4.44, 7.49, 13.06], [1.59, 10.27, 13.08], [1.41, 4.35, 13.22], [4.57, 1.57, 13.24], [3.0, 5.92, 14.65], [3.0, 0.0, 14.65], [0.0, 8.88, 14.65], [1.43, 1.57, 16.06], [4.59, 4.35, 16.08], [4.42, 10.27, 16.22], [1.57, 7.49, 16.24], [0.0, 0.0, 17.65], [0.0, 5.92, 17.65], [3.0, 2.96, 17.65], [4.44, 7.49, 19.07], [1.59, 10.27, 19.09], [1.41, 4.35, 19.22], [4.57, 1.57, 19.24], [2.98, 5.97, 20.65], [3.04, 11.79, 20.64], [5.98, 8.91, 20.65], [1.34, 1.45, 21.97], [4.61, 4.55, 22.14], [4.4, 10.22, 22.25], [1.52, 7.55, 22.33], [0.43, 11.44, 23.66], [5.77, 6.24, 23.89], [2.94, 2.95, 23.37], [1.39, 4.34, 24.95], [4.32, 1.16, 24.75], [1.61, 6.78, 36.27], [0.11, 8.26, 34.33], [1.61, 6.78, 32.35], [0.09, 8.3, 30.37], [1.44, 6.79, 28.35], [1.27, 9.3, 24.63], [1.61, 3.82, 36.27], [0.11, 5.3, 34.33], [1.61, 3.83, 32.35], [0.12, 5.34, 30.44], [1.56, 3.89, 28.52], [5.59, 7.43, 25.95], [1.61, 0.86, 36.27], [0.11, 2.34, 34.33], [1.61, 0.87, 32.35], [0.1, 2.3, 30.39], [1.62, 0.77, 28.43], [0.14, 2.38, 26.53], [1.61, 9.74, 36.27], [0.11, 11.22, 34.33], [1.61, 9.74, 32.35], [0.11, 11.18, 30.39], [1.58, 9.7, 28.39], [0.23, 11.14, 26.31], [4.61, 6.78, 36.27], [3.11, 8.26, 34.33], [4.61, 6.78, 32.35], [3.09, 8.29, 30.39], [4.59, 6.82, 28.48], [2.97, 8.2, 26.49], [4.61, 3.82, 36.27], [3.11, 5.3, 34.33], [4.61, 3.83, 32.35], [3.09, 5.33, 30.41], [4.7, 3.94, 28.5], [3.25, 5.45, 26.54], [4.61, 0.86, 36.27], [3.11, 2.34, 34.33], [4.61, 0.87, 32.35], [3.13, 2.3, 30.36], [4.69, 0.72, 28.38], [3.11, 2.46, 26.81], [4.61, 9.74, 36.27], [3.11, 11.22, 34.33], [4.61, 9.74, 32.35], [3.14, 11.2, 30.37], [4.67, 9.68, 28.27], [3.08, 11.01, 26.29]], "largest_force_eV_per_A": 0.028}, "notes_on_the_results": {"known_limit": "Against measurements of liquid metals on crystals with a gap, this method's works of separation did worse than predicting no change. They are those of ideal, clean faces, and can be many times the measured ones, above all on diamond, SiC and nitrides. Our DFT code often warns that a k-mesh, which is shifted off Γ, lacks the crystal's symmetry. For 107 bulk crystals with that warning, the HSE06 gaps were within 0.1 eV of VASP's. Its effect on the slabs is untested. ", "warnings": ["ZnAl₂Te₄'s bare levels, and so the dipole, are those of its partly filled plane, and may be far from a real surface's. So may the line-up, where the crystals hardly bond.", "The joined cell has rearranged, moving an atom of Au in Au by 2.4 Å, and another search could end elsewhere.", "The crystals have begun to react or mix, and the values include that. These atoms have lost at least half of their shortest bonds to their own crystal, and are bonded to the other: 1 Au of Au (from Au to Zn)."]}, "run_times": ["structure search with the learned potential PET-MAD and D3 (90 atoms): 195 s on 16 vCPUs (AMD EPYC).", "r²SCAN+rVV10 potentials and edges of a bulk crystal in our DFT code (7 atoms): 11 s on 16 vCPUs (Intel Xeon).", "HSE06 band edges of a bulk crystal in our DFT code (7 atoms): 9 s on 16 vCPUs (AMD EPYC).", "r²SCAN+rVV10 relaxation of a slab in our DFT code, 3 runs (42 to 90 atoms): 25 to 247 s each on 16 vCPUs (AMD EPYC).", "r²SCAN+rVV10 single point of a slab in our DFT code, 3 runs (42 to 90 atoms): 36 to 238 s each on 16 vCPUs (AMD EPYC)."]}